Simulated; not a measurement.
{"series": "Adsorption of NEt3 on H-ended (100) faces", "what_changes": "the semiconductor", "about": "These values are gathered from the members' own records, and the series may have further members that aren't given here. A pair of members is compared in the methods that have both. The methods disagree on it if two put it in opposite orders, each by more than any stated margin, and it's otherwise too close to tell if one is within that margin. Signs are counted likewise. A percentage is null where the mean size is within the margin. Agreement between methods doesn't show that they're right.", "quantities": [{"quantity": "adsorption energy, in eV", "methods_and_checks": ["Plane-wave PAW DFT, with one adsorbate in a periodic slab's cell. A learned potential proposed the poses, r²SCAN+rVV10 relaxed the best, and the other functionals took its lowest structure, which they relaxed again on metals and left as it was elsewhere, so another form may be lower in them. Each value is for the lowest structure found in which the adsorbate stays whole, counted from the clean slab and the free adsorbate, and is negative for binding. A member that reacted in every start, or in effect in its lowest structure, is missing. Reactions weren't searched for and no barrier was calculated, so a member with no remark on a lower product may be only metastable too. Members can also differ in their cell, as each one's coverage shows, and unlike surfaces in their slab's thickness and in how fully they're ended."], "members": [{"member": "diamond(100)-(2×1), with one H on each dimer atom", "note": "1.0 per nm²; no bond to the surface; its class is unchecked against measurements", "r²SCAN+rVV10": -0.5, "rev-vdW-DF2": -0.39, "RPBE-D3": -0.45, "HSE06-D3": -0.47, "ωB97M-V": -0.6}, {"member": "Si(100)-(2×1), with one H on each dimer atom", "note": "0.8 per nm²; no bond to the surface; its class is unchecked against measurements", "r²SCAN+rVV10": -0.38, "rev-vdW-DF2": -0.4, "RPBE-D3": -0.38, "HSE06-D3": -0.48, "ωB97M-V": -0.48}, {"member": "Si₀.₅Ge₀.₅(100)-(2×1), with one H on each dimer atom", "note": "0.8 per nm²; no bond to the surface; its class is unchecked against measurements", "r²SCAN+rVV10": -0.41, "rev-vdW-DF2": -0.41, "RPBE-D3": -0.4, "HSE06-D3": -0.51, "ωB97M-V": -0.48}], "agreement": {"margin": 0.05, "all methods": {"on_each_member's_sign": {"agree": 3, "disagree": 0}, "on_each_pair's_order": {"agree": 0, "disagree": 0, "too_close_to_tell": 3}}, "rev-vdW-DF2 against r²SCAN+rVV10": {"on_each_member's_sign": {"agree": 3, "disagree": 0}, "on_each_pair's_order": {"agree": 0, "disagree": 0, "too_close_to_tell": 3}, "mean_difference": 0.03, "mean_absolute_difference_as_percent_of_the_mean_size": 10.1, "mean_absolute_difference_in_changes_between_members_as_percent_of_their_mean_size": 108.3}, "RPBE-D3 against r²SCAN+rVV10": {"on_each_member's_sign": {"agree": 3, "disagree": 0}, "on_each_pair's_order": {"agree": 1, "disagree": 0, "too_close_to_tell": 2}, "mean_difference": 0.02, "mean_absolute_difference_as_percent_of_the_mean_size": 4.7, "mean_absolute_difference_in_changes_between_members_as_percent_of_their_mean_size": 41.7}, "HSE06-D3 against r²SCAN+rVV10": {"on_each_member's_sign": {"agree": 3, "disagree": 0}, "on_each_pair's_order": {"agree": 0, "disagree": 0, "too_close_to_tell": 3}, "mean_difference": -0.0567, "mean_absolute_difference_as_percent_of_the_mean_size": 17.8, "mean_absolute_difference_in_changes_between_members_as_percent_of_their_mean_size": 108.3}, "ωB97M-V against r²SCAN+rVV10": {"on_each_member's_sign": {"agree": 3, "disagree": 0}, "on_each_pair's_order": {"agree": 2, "disagree": 0, "too_close_to_tell": 1}, "mean_difference": -0.09, "mean_absolute_difference_as_percent_of_the_mean_size": 20.9, "mean_absolute_difference_in_changes_between_members_as_percent_of_their_mean_size": 25.0}}}]}